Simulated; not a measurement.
{"material": "amorphous Ge₁₇Te₈₃", "family": "chalcogenide glasses", "design": {"Ge": 17, "As": 0, "Sb": 0, "Si": 0, "Ga": 0, "chalcogens": {"Te": 100}}, "nominal_atomic_percent": {"Ge": 17, "Te": 83.0}, "method": "One small cell of this glass, which a learned potential quenched from the melt. r²SCAN-D3 in the DFT code relaxed the atoms without spin, in a cell whose volume the potential had set, and HSE06 was run on the result. A gap lies between a cell's highest filled and lowest empty levels at Γ. The gap without tail states leaves about four orbitals per hundred atoms out of each band. The formation energy is from the elements' crystals, with no correction. The quench is many orders of magnitude faster than any real melt's, and the glass has no hydrogen or pores, so a deposited film may be denser or lighter. This composition may crystallise or unmix when it is really melted. In tests r²SCAN-D3 lowered the potential's resting cells by 20 to 75 meV/atom, so the potential's structures are approximate.", "check_against_measurements": "None of these values has been checked against measurements.", "atoms_in_the_cell": {"Ge": 14, "Te": 67}, "shows_crystalline_order": false, "formation_energy_ev_per_atom": 0.076, "r2scan_gap_ev": 0.407, "r2scan_gap_without_tail_states_ev": 0.97, "hse06_gap_ev": 0.574, "hse06_gap_without_tail_states_ev": 1.312, "relaxation": {"converged": true, "steps": 41, "energy_change_ev": -4.725, "largest_force_left_ev_per_angstrom": 0.048}, "structure_from_the_learned_potential": {"cubic_cell_side_angstrom": 14.289, "positions_angstrom": {"Ge": [[13.852, 2.465, 0.72], [0.333, 13.286, 7.386], [5.301, 2.845, 5.432], [2.105, 13.525, 9.383], [6.64, 8.786, 8.589], [11.147, 14.132, 8.496], [13.783, 12.647, 12.399], [2.194, 4.867, 2.424], [7.026, 5.889, 12.155], [4.851, 0.392, 2.827], [3.3, 11.525, 12.152], [6.843, 9.677, 12.322], [4.793, 12.262, 14.121], [2.37, 9.295, 8.38]], "Te": [[10.115, 5.708, 7.999], [8.601, 13.686, 8.746], [2.787, 2.027, 8.217], [9.404, 0.142, 11.77], [0.261, 5.948, 7.562], [4.864, 0.539, 0.228], [10.914, 8.662, 7.847], [2.361, 6.8, 9.209], [2.813, 3.616, 4.752], [9.824, 7.697, 2.583], [0.475, 4.639, 11.623], [5.873, 1.189, 11.099], [9.6, 11.696, 4.813], [8.64, 3.235, 7.67], [4.087, 10.874, 1.985], [1.318, 8.562, 2.606], [11.721, 8.896, 4.255], [9.305, 5.317, 3.842], [12.594, 3.604, 13.042], [12.998, 10.184, 2.135], [11.434, 1.887, 6.904], [1.551, 11.881, 5.502], [5.107, 0.852, 7.096], [6.0, 6.497, 9.792], [4.204, 6.649, 5.76], [8.91, 4.079, 11.974], [8.513, 3.18, 0.273], [1.072, 10.809, 13.9], [11.735, 13.254, 4.014], [10.537, 1.361, 3.34], [11.372, 11.003, 12.473], [4.891, 13.026, 10.108], [4.682, 10.443, 7.889], [0.774, 9.349, 6.298], [1.503, 13.049, 1.643], [13.389, 14.096, 0.616], [2.396, 0.823, 3.771], [12.467, 7.561, 13.789], [10.603, 11.279, 0.766], [12.73, 8.629, 9.927], [10.125, 0.888, 0.213], [7.831, 13.55, 6.017], [7.324, 11.805, 13.732], [11.506, 5.359, 5.596], [7.965, 7.776, 13.688], [14.218, 6.09, 2.844], [1.231, 10.94, 10.142], [12.806, 3.255, 2.981], [6.078, 5.209, 1.599], [12.394, 11.963, 7.883], [5.827, 8.504, 4.536], [3.755, 6.897, 1.873], [5.03, 4.645, 13.337], [4.311, 9.069, 12.053], [14.105, 1.286, 6.182], [11.262, 6.776, 11.394], [8.298, 10.007, 10.181], [6.741, 2.113, 3.424], [2.075, 3.128, 0.474], [13.842, 3.767, 9.158], [0.702, 8.09, 12.819], [6.326, 4.882, 6.656], [7.972, 8.576, 6.301], [3.87, 3.047, 10.687], [11.978, 0.664, 10.841], [1.422, 0.264, 11.706], [5.699, 12.347, 3.685]]}}, "structure_relaxed_by_dft": {"cubic_cell_side_angstrom": 14.289, "positions_angstrom": {"Ge": [[13.871, 2.628, 0.713], [0.652, 13.194, 7.298], [4.71, 3.086, 5.223], [1.997, 12.886, 9.415], [6.2, 8.701, 8.556], [11.121, 14.244, 8.598], [13.38, 13.108, 12.099], [2.17, 5.136, 2.507], [7.251, 5.185, 12.222], [4.809, 14.238, 2.97], [3.53, 11.066, 12.227], [6.924, 9.158, 12.412], [5.034, 11.68, 14.285], [2.085, 9.196, 8.316]], "Te": [[9.718, 5.847, 7.848], [8.673, 13.261, 8.346], [2.403, 2.337, 8.153], [9.194, 13.1, 12.245], [14.075, 6.05, 8.05], [5.381, 14.25, 0.424], [10.448, 8.972, 7.663], [2.431, 6.623, 8.716], [2.355, 4.169, 4.901], [9.724, 8.649, 2.735], [0.983, 4.421, 11.932], [5.404, 0.807, 11.152], [8.68, 12.638, 3.951], [8.864, 3.048, 7.976], [3.872, 10.832, 2.216], [1.383, 8.59, 3.104], [11.821, 9.524, 4.252], [9.916, 5.867, 3.258], [12.649, 3.992, 13.159], [13.577, 10.204, 2.088], [11.394, 2.153, 7.21], [1.26, 11.719, 5.203], [4.539, 1.075, 6.833], [6.199, 5.3, 9.794], [4.705, 7.153, 6.067], [9.11, 3.436, 11.67], [9.796, 3.349, 0.068], [1.378, 10.856, 13.971], [11.493, 13.153, 4.053], [10.75, 1.455, 3.192], [11.0, 10.649, 12.814], [4.687, 12.994, 9.385], [4.236, 10.397, 7.52], [0.166, 9.504, 6.57], [2.085, 14.039, 0.258], [13.502, 14.25, 0.388], [2.181, 0.18, 3.093], [12.357, 8.132, 13.718], [10.919, 11.725, 1.167], [12.234, 9.237, 9.849], [10.001, 0.3, 0.403], [7.903, 0.123, 5.94], [7.524, 10.928, 14.27], [11.33, 5.661, 5.581], [8.417, 7.228, 13.312], [14.13, 6.268, 2.887], [1.184, 10.515, 10.389], [13.084, 2.954, 3.199], [6.119, 5.483, 1.913], [12.625, 12.195, 7.986], [6.548, 8.431, 4.48], [3.837, 7.061, 1.824], [5.602, 4.041, 13.929], [4.407, 8.522, 12.25], [0.465, 1.298, 6.372], [11.794, 6.905, 11.213], [7.795, 10.211, 10.218], [6.225, 2.088, 3.377], [2.117, 3.378, 0.565], [14.016, 3.73, 9.564], [0.82, 8.16, 13.178], [6.319, 4.897, 6.181], [7.788, 9.787, 6.61], [4.389, 3.327, 10.617], [11.3, 0.543, 11.194], [1.146, 0.324, 11.179], [5.507, 11.996, 4.145]]}}, "run_times": ["a learned potential's quench at 0.5 K/ps in LAMMPS, 4 melts to a run, 4 runs (400 atoms): 4,110 to 4,309 s each on 4 vCPUs (Intel Xeon).", "a learned potential's quench of 6 small cells in LAMMPS (81 atoms): 181 s on 4 vCPUs (AMD EPYC).", "r²SCAN-D3 relaxation, 6 runs (78 to 82 atoms): 198 to 789 s each on 16 vCPUs (AMD EPYC, Intel Xeon).", "r²SCAN-D3 single point, 6 runs (78 to 82 atoms): 10 to 25 s each on 16 vCPUs (AMD EPYC, Intel Xeon).", "HSE06 single point, 6 runs (78 to 82 atoms): 28 to 60 s each on 16 vCPUs (AMD EPYC, Intel Xeon)."]}